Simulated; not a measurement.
{"formula": "Y7PdBr12", "space_group": "R-3", "property": "effective masses", "method": {"name": "r²SCAN+rVV10 without spin–orbit coupling or phonons, as the bare bands' conductivity masses, averaged over each edge's carriers at 300 K", "program": "The DFT code and BoltzTraP2 26.3.1", "known_error": "We have no test on magnets or on bands as narrow as its holes', whose masses depend strongly on the functional, and whose real carriers often hop as small polarons."}, "notes": ["A carrier's mass is the harmonic mean over directions.", "The distance to the next band is the least at one k-point, among the states within 0.1 eV of the edge.", "The moments are held in their order, which a real crystal may have lost at 300 K. Another order, even of nearly the same energy, can halve or double a heavy mass.", "The remaining notes are on the crystal's structure and ground state.", "r²SCAN+rVV10 can choose the wrong magnetic order, or give one to a crystal that really has none."], "caution": "Some of these results are doubtful; see the notes after them.", "structure": {"cell": {"a": 14.602, "c": 9.871}, "sites": [["Y", "3a", 0, 0, 0], ["Y", "18f", 0.0455, 0.1672, 0.3423], ["Pd", "3b", 0, 0, 0.5], ["Br", "18f", 0.0208, 0.5873, 0.161], ["Br", "18f", 0.0509, 0.1849, 0.8449]], "relaxed_in": "r²SCAN+rVV10", "starting_structure": "a guess, made by putting other elements into a known structure and scaling its cell"}, "values": {"electron_mass_mₑ": 1.5, "electron_masses_by_direction_mₑ": {"in the ab plane": 1.3, "along c": 1.8}, "electron_density_of_states_mass_mₑ": 3.4, "effective_density_of_conduction_states_at_300_K_per_cm3": 1.6e+20, "distance_to_the_next_conduction_band_of_its_spin_eV": 0.03, "hole_mass_mₑ": 4.0, "hole_masses_by_direction_mₑ": {"in the ab plane": 6.4, "along c": 2.3}, "hole_density_of_states_mass_mₑ": 4.1, "effective_density_of_valence_states_at_300_K_per_cm3": 2.1e+20, "distance_to_the_next_valence_band_of_its_spin_eV": 0.08}, "ground_state": {"method": "r²SCAN+rVV10", "program": "dft", "energy_above_hull_meV_per_atom": 23, "magnetic_order": "antiferromagnetic"}, "notes_on_the_results": {"notes": ["The gap of these bands, 0.24 eV, is well under HSE06's, 0.52, so their edges may be other states than the real ones, or have other shapes.", "The magnetic cell is twice as large as the crystal's primitive cell. That folds the bands, so the next band can be the same one, brought from another wavevector.", "The remaining notes are on the crystal's structure and ground state.", "In r²SCAN+rVV10, a gap as narrow as this crystal's is often half the real one, or less."]}, "run_times": {"this_property": ["r²SCAN+rVV10 single point with band energies, 6 runs (40 atoms, 81 k-points, spin-polarised): from 26 s (bands at 1 k-point) to 18 min (bands at 320 k-points) on 16 vCPUs, summing to 35 min.", "BoltzTraP2, band interpolation and Boltzmann transport (40 atoms, 24 bands, 339 irreducible k-points): 3 s on 4 vCPUs (Intel Xeon).", "Together these used 9.4 vCPU-hours."]}}